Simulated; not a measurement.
{"material": "F-43m GaSb(100) on R-3m CaGa₂As₂(11-20)", "family": "junctions of semiconductors and insulators", "design": {"substrate": "CaGa2As2", "film": "GaSb", "fit": 1}, "method": "One abrupt interface between two stoichiometric slabs in vacuum, at 0 K, with the film strained to the substrate. Indices are on the axes of each space group's standard setting. Each crystal was relaxed beforehand in r²SCAN+rVV10 in VASP. The learned potential PET-MAD ranked its faces and endings, and with D3 chose the arrangement, and but for magnetic metals and some other magnets set the film's thinning and inner displacements and each slab's far face, which DFT holds as they are. r²SCAN+rVV10 in our DFT code (PAW, 480 eV, dipole correction) relaxed up to 6 Å on each side of the interface, and the same atoms of each slab alone, for up to three pairs of endings. The values are those of the pair with the highest work of separation less the cost of its two cuts, which is the potential's less what the bare slabs gain in DFT. Band edges are those of the unstrained bulk crystals in HSE06, plus any spin–orbit shift from r²SCAN in VASP, lined up by the atoms' potentials in each slab's middle, and followed to the interface along any field there.", "check_against_measurements": {"summary": "The valence offsets were compared with published measurements on 103 pairs, whatever face was measured, and the conduction offsets on 40, many of them derived from measured gaps. They were 0.91 and 0.93 eV off (root mean square). Half of the valence offsets were within 0.38 eV, but 19 missed by over 1 eV, and the worst by 3.9 eV. Sorted afterwards, those with a face that is said to be made neutral by a partly filled plane, or with a warning of a field, did no better than predicting no change, and those with a gap of over 6 eV were about 1.2 eV off. The work and the dipole are unchecked. About a fifth of the library was added after this comparison: most of its magnets, ordered alloys and semimetals, every crystal of over 24 atoms, and those with Pr, Nd or a noble gas.", "properties": {"valence offset": {"bar": "missed, with a mean error in a change of 0.92 eV, against a bar of 0.35 and 1.76 for predicting no change", "least_change_taken_as_resolved": "0.95 eV"}, "conduction offset": {"bar": "missed, with a mean error in a change of 0.70 eV, against a bar of 0.35 and 1.42 for predicting no change", "least_change_taken_as_resolved": "0.95 eV"}}}, "known_limit": "Our DFT code often warns that a k-mesh, which is shifted off Γ, lacks the crystal's symmetry. For 107 bulk crystals with that warning, the HSE06 gaps were within 0.1 eV of VASP's. Its effect on the slabs is untested.", "warnings": ["Nothing tests how far the two crystals would react in time, or whether this interface could be grown. Other faces, endings or oxygen contents can give very different values."], "caution": "Some of these results are doubtful; see the notes after them.", "substrate": {"formula": "CaGa2As2", "space_group": "R-3m", "lattice_lengths_A": [3.976, 3.976, 24.89], "face": "(11-20)", "cells_in_the_ending": 1, "outer_planes_before_relaxing": "CaGa₂As₂, CaGa₂As₂ at 2.0 Å", "on_the_relaxed_bare_face": "each element's outermost atom lies at a depth of 0.0 Å for As, 0.2 Å for Ca and 0.5 Å for Ga", "hse06_gap_eV": 0.4, "r2scan_rvv10_gap_without_spin_orbit_coupling_eV": 0.18, "spin_orbit_coupling_included": true, "bare_ionisation_energy_eV": 3.33, "bare_electron_affinity_eV": 2.92}, "film": {"formula": "GaSb", "space_group": "F-43m", "lattice_lengths_A": [6.11, 6.11, 6.11], "face": "(100)", "cells_in_the_ending": 2, "outer_planes_before_relaxing": "Ga, Sb₂ at 1.5 Å", "on_the_relaxed_bare_face": "each element's outermost atom lies at a depth of 0.0 Å for Ga and 0.1 Å for Sb", "note": "The lattice lengths are the unstrained crystal's, and the bare levels the strained film's.", "hse06_gap_eV": 0.61, "r2scan_rvv10_gap_without_spin_orbit_coupling_eV": 0.49, "spin_orbit_coupling_included": true, "bare_ionisation_energy_eV": 4.38, "bare_electron_affinity_eV": 3.77}, "fit": "6 cells of GaSb(100) on 2 of CaGa₂As₂(11-20), with [011] along [1-10-1], in 114.3 Å² and 216 atoms; the film is strained by +3.9% and −1.8% in the plane and −0.9% along its normal", "values": {"valence_offset_eV": -0.49, "conduction_offset_eV": -0.28, "work_of_separation_J_per_m2": 0.92, "shortest_distance_across_A": 2.41, "interface_dipole_eV": 0.57, "alignment": "staggered (type II), with the lower conduction edge in GaSb and the higher valence edge in CaGa₂As₂"}, "standard_errors": {"valence_offset_eV": 0.2, "conduction_offset_eV": 0.2, "interface_dipole_eV": 0.2}, "definitions": {"valence_offset_eV": "The film's valence edge less the substrate's.", "conduction_offset_eV": "The film's conduction edge less the substrate's.", "work_of_separation_J_per_m2": "The energy to part the interface into two relaxed slabs, with the film still strained.", "shortest_distance_across_A": "The shortest distance between an atom of the substrate and one of the film.", "interface_dipole_eV": "How far joining raises the film's levels against the substrate's, from where a common vacuum level puts them.", "standard_errors": "Rough allowances for tied endings, a field in a slab, charge in r²SCAN's bands or a semimetal's gap on the k-mesh. They aren't statistical, and leave out the method's own error."}, "search": ["the learned potential PET-MAD, with D3's dispersion, relaxed 32 placings of 2 pairs of endings, and has a work of separation of 0.90 J/m² for this one", "CaGa₂As₂ ends, before relaxing and in one cell of its face, in CaGa₂As₂, CaGa₂As₂ at 2.0 Å", "GaSb(100) is made neutral by a partly filled outer plane, and ends, before relaxing and in 2 cells of its face, in Ga, Sb₂ at 1.5 Å"], "other_endings": ["in the same DFT with GaSb ending in Sb, Ga₂ at 1.5 Å, which ranks 0.16 J/m² behind: valence offset −0.65 eV, conduction offset −0.44 eV, dipole +1.14 eV and work of separation 1.04 J/m², with a bare ionisation energy of 5.12 eV for GaSb and Ga–As nearest across (its joined cell's furthest atom, of Sb, moved 1.49 Å; less sure, for charge in r²SCAN's own bands, states deep in a bare slab's gap and a rearranged joined cell)"], "bonding": "shortest distance across 2.41 Å (Ga–As, the film's atom first); contacts within 1.17 times their covalent radii and 0.7 Å of both atoms' shortest: Ga–As 3.5 per nm² at 2.41–2.63 Å, Sb–Ga 2.6 per nm² at 2.80–2.94 Å, Sb–Ca 1.8 per nm² at 3.10–3.20 Å", "structure": {"cell_A": [[2.296, 8.297, 0.0], [-13.774, 0.0, 0.0], [0.0, 0.0, 60.48]], "symbols": "Ca Ga Ga As As Ca Ga Ga As As Ca Ga Ga As As Ca Ga Ga As As Ca Ga Ga As As Ca Ga Ga As As Ca Ga Ga As As Ca Ga Ga As As Ca Ga Ga As As Ca Ga Ga As As Ca Ga Ga As As Ca Ga Ga As As Ca Ga Ga As As Ca Ga Ga As As Ca Ga Ga As As Ca Ga Ga As As Ca Ga Ga As As Ca Ga Ga As As Ca Ga Ga As As Ca Ga Ga As As Ca Ga Ga As As Ca Ga Ga As As Ca Ga Ga As As Ca Ga Ga As As Ga Sb Sb Ga Ga Sb Sb Ga Ga Sb Sb Ga Ga Sb Sb Ga Ga Sb Sb Ga Ga Sb Sb Ga Ga Sb Sb Ga Ga Sb Sb Ga Ga Sb Sb Ga Ga Sb Sb Ga Ga Sb Sb Ga Ga Sb Sb Ga Ga Sb Sb Ga Ga Sb Sb Ga Ga Sb Sb Ga Ga Sb Sb Ga Ga Sb Sb Ga Ga Sb Sb Ga Ga Sb Sb Ga Ga Sb Sb Ga Ga Sb Sb Ga Ga Sb Sb Ga Ga Sb Sb Ga Ga Sb Sb Ga", "substrate_atoms": 120, "positions_from_the_learned_potential_A": [[-3.45, 0.0, 7.38], [-12.25, 5.3, 7.62], [-6.11, 2.98, 7.64], [-1.24, 1.87, 7.16], [-3.36, 6.44, 7.15], [-4.59, 8.3, 9.16], [-2.36, 5.37, 9.18], [-2.23, 2.93, 9.19], [-4.58, 1.91, 9.26], [-0.0, 6.39, 9.25], [-1.15, 8.29, 11.27], [1.18, 5.38, 11.26], [-5.78, 2.93, 11.27], [-1.17, 1.9, 11.26], [-3.43, 6.39, 11.26], [-4.59, 8.3, 13.23], [-2.3, 5.36, 13.23], [-2.3, 2.94, 13.23], [-4.59, 1.92, 13.23], [0.0, 6.38, 13.23], [-1.15, 8.3, 15.22], [1.15, 5.36, 15.22], [-5.74, 2.94, 15.22], [-1.15, 1.92, 15.22], [-3.44, 6.38, 15.22], [-4.59, 8.3, 17.21], [-2.3, 5.36, 17.21], [-2.3, 2.94, 17.21], [-4.59, 1.92, 17.21], [0.0, 6.38, 17.21], [-1.15, 8.3, 19.2], [1.15, 5.36, 19.2], [-5.74, 2.94, 19.2], [-1.15, 1.92, 19.2], [-3.44, 6.38, 19.2], [-4.59, 8.3, 21.19], [-2.3, 5.36, 21.19], [-2.3, 2.94, 21.19], [-4.59, 1.92, 21.19], [0.0, 6.38, 21.19], [-1.15, 8.3, 23.17], [1.15, 5.36, 23.17], [-5.74, 2.94, 23.17], [-1.15, 1.92, 23.17], [-3.44, 6.38, 23.17], [-6.9, 0.03, 25.2], [-2.27, 5.39, 25.18], [-2.33, 2.95, 25.13], [-4.62, 1.95, 25.14], [0.04, 6.33, 25.17], [-1.14, 8.28, 27.06], [1.14, 5.26, 27.22], [-5.82, 3.12, 27.04], [-1.09, 1.85, 27.07], [-3.46, 6.41, 27.18], [-4.49, 8.28, 29.34], [-2.39, 5.38, 29.22], [-2.37, 3.02, 28.74], [-4.56, 1.98, 28.8], [-0.15, 6.43, 29.02], [-10.33, 0.0, 7.38], [-5.36, 5.3, 7.62], [0.77, 2.98, 7.64], [-8.13, 1.87, 7.16], [-10.24, 6.44, 7.15], [2.29, 8.3, 9.16], [-9.24, 5.37, 9.18], [-9.12, 2.93, 9.19], [-11.47, 1.91, 9.26], [-6.89, 6.39, 9.25], [-8.04, 8.29, 11.27], [-5.7, 5.38, 11.26], [-12.67, 2.93, 11.27], [-8.05, 1.9, 11.26], [-10.31, 6.39, 11.26], [-11.48, 8.3, 13.23], [-9.18, 5.36, 13.23], [-9.18, 2.94, 13.23], [-11.48, 1.92, 13.23], [-6.89, 6.38, 13.23], [-8.03, 8.3, 15.22], [-5.74, 5.36, 15.22], [-12.63, 2.94, 15.22], [-8.03, 1.92, 15.22], [-10.33, 6.38, 15.22], [-11.48, 8.3, 17.21], [-9.18, 5.36, 17.21], [-9.18, 2.94, 17.21], [-11.48, 1.92, 17.21], [-6.89, 6.38, 17.21], [-8.03, 8.3, 19.2], [-5.74, 5.36, 19.2], [-12.63, 2.94, 19.2], [-8.03, 1.92, 19.2], [-10.33, 6.38, 19.2], [-11.48, 8.3, 21.19], [-9.18, 5.36, 21.19], [-9.18, 2.94, 21.19], [-11.48, 1.92, 21.19], [-6.89, 6.38, 21.19], [-8.03, 8.3, 23.17], [-5.74, 5.36, 23.17], [-12.63, 2.94, 23.17], [-8.03, 1.92, 23.17], [-10.33, 6.38, 23.17], [-11.44, 8.23, 25.17], [-9.22, 5.39, 25.25], [-9.17, 2.92, 25.22], [-11.45, 1.88, 25.11], [-6.93, 6.45, 25.07], [-8.03, 8.29, 27.2], [-5.79, 5.54, 27.05], [-12.54, 2.81, 27.13], [-8.0, 1.91, 27.25], [-10.37, 6.41, 27.32], [-0.06, 0.16, 29.28], [-8.94, 5.35, 29.23], [-9.29, 2.96, 29.2], [-11.49, 1.87, 29.21], [-6.73, 6.42, 29.15], [-8.89, 4.15, 53.33], [-1.14, 6.15, 53.25], [-11.27, 4.92, 53.25], [-10.42, 6.91, 51.64], [-11.57, 2.77, 51.63], [0.09, 3.45, 50.1], [1.25, 7.61, 50.1], [-0.47, 1.38, 48.57], [0.68, 5.53, 48.57], [-1.43, 6.22, 47.08], [-10.99, 4.84, 47.08], [-2.0, 4.15, 45.54], [-3.15, 0.0, 45.54], [0.1, 3.46, 44.05], [1.25, 7.61, 44.05], [-8.89, 4.15, 42.51], [0.68, 5.53, 42.51], [-1.43, 6.22, 41.02], [-10.99, 4.84, 41.02], [-2.0, 4.15, 39.48], [-11.57, 2.77, 39.48], [0.1, 3.46, 37.99], [1.25, 7.61, 37.99], [-8.89, 4.15, 36.45], [0.68, 5.53, 36.45], [-1.43, 6.17, 35.0], [-11.03, 4.74, 34.96], [-10.49, 6.93, 33.67], [-11.53, 2.72, 33.21], [-0.0, 3.14, 31.7], [1.34, 7.81, 32.18], [0.6, 5.59, 31.14], [-3.53, 6.92, 53.33], [-11.85, 0.62, 53.25], [-5.92, 7.68, 53.25], [-7.36, 1.38, 51.64], [-6.21, 5.53, 51.63], [-8.32, 6.22, 50.1], [-9.46, 2.08, 50.1], [-8.89, 4.15, 48.57], [-10.04, 0.0, 48.57], [-12.14, 0.69, 47.08], [-5.64, 7.61, 47.08], [-10.42, 6.91, 45.54], [-11.57, 2.77, 45.54], [-8.32, 6.22, 44.05], [-9.46, 2.07, 44.05], [-3.53, 6.91, 42.51], [-10.04, 0.0, 42.51], [-12.14, 0.69, 41.02], [-5.64, 7.61, 41.02], [-10.42, 6.91, 39.48], [-6.21, 5.53, 39.48], [-8.32, 6.22, 37.99], [-9.46, 2.07, 37.99], [-3.53, 6.91, 36.45], [-10.04, 0.0, 36.45], [-12.08, 0.77, 34.99], [-5.68, 7.56, 34.95], [-7.28, 1.37, 33.55], [-6.32, 5.62, 33.18], [-8.73, 6.18, 31.87], [-9.17, 2.08, 31.8], [-10.2, 0.0, 30.55], [-0.47, 1.38, 53.33], [-6.5, 3.38, 53.25], [-2.86, 2.15, 53.25], [-2.0, 4.15, 51.64], [-3.15, 0.0, 51.63], [-5.26, 0.69, 50.1], [-4.1, 4.85, 50.1], [-3.53, 6.91, 48.57], [-4.68, 2.77, 48.57], [-6.79, 3.46, 47.08], [-2.58, 2.07, 47.08], [-7.36, 1.38, 45.54], [-6.21, 5.53, 45.54], [-5.25, 0.69, 44.05], [-4.11, 4.84, 44.05], [-0.47, 1.38, 42.51], [-4.68, 2.77, 42.51], [-6.79, 3.46, 41.02], [-2.58, 2.07, 41.02], [-7.36, 1.38, 39.48], [-3.15, 0.0, 39.48], [-5.25, 0.69, 37.99], [-4.11, 4.84, 37.99], [-0.47, 1.38, 36.45], [-4.68, 2.77, 36.45], [-6.75, 3.55, 34.91], [-2.58, 2.14, 34.98], [-1.91, 4.15, 33.33], [-0.85, 8.29, 33.59], [-5.29, 0.45, 32.11], [-3.91, 5.12, 31.7], [-4.65, 2.71, 31.09]], "relaxed_positions_A": [[-3.45, 0.0, 7.38], [-12.25, 5.3, 7.62], [-6.11, 2.98, 7.64], [-1.24, 1.87, 7.16], [-3.36, 6.44, 7.15], [-4.59, 8.3, 9.16], [-2.36, 5.37, 9.18], [-2.23, 2.93, 9.19], [-4.58, 1.91, 9.26], [-0.0, 6.39, 9.25], [-1.15, 8.29, 11.27], [1.18, 5.38, 11.26], [-5.78, 2.93, 11.27], [-1.17, 1.9, 11.26], [-3.43, 6.39, 11.26], [-4.59, 8.3, 13.23], [-2.3, 5.36, 13.23], [-2.3, 2.94, 13.23], [-4.59, 1.92, 13.23], [0.0, 6.38, 13.23], [-1.15, 8.3, 15.22], [1.15, 5.36, 15.22], [-5.74, 2.94, 15.22], [-1.15, 1.92, 15.22], [-3.44, 6.38, 15.22], [-4.59, 8.3, 17.21], [-2.3, 5.36, 17.21], [-2.3, 2.94, 17.21], [-4.59, 1.92, 17.21], [0.0, 6.38, 17.21], [-1.15, 8.3, 19.2], [1.15, 5.36, 19.2], [-5.74, 2.94, 19.2], [-1.15, 1.92, 19.2], [-3.44, 6.38, 19.2], [-4.59, 8.3, 21.19], [-2.3, 5.36, 21.19], [-2.3, 2.94, 21.19], [-4.59, 1.92, 21.19], [0.0, 6.38, 21.19], [-1.15, 8.3, 23.17], [1.15, 5.36, 23.17], [-5.74, 2.94, 23.17], [-1.15, 1.92, 23.17], [-3.44, 6.38, 23.17], [-6.91, 0.03, 25.18], [-2.27, 5.38, 25.17], [-2.33, 2.95, 25.11], [-4.62, 1.95, 25.14], [0.04, 6.33, 25.18], [-1.14, 8.29, 27.08], [1.12, 5.26, 27.22], [-5.8, 3.11, 27.05], [-1.1, 1.87, 27.07], [-3.45, 6.42, 27.16], [-4.49, 8.26, 29.3], [-2.37, 5.4, 29.19], [-2.45, 3.07, 28.64], [-4.57, 1.95, 28.86], [-0.13, 6.43, 29.04], [-10.33, 0.0, 7.38], [-5.36, 5.3, 7.62], [0.77, 2.98, 7.64], [-8.13, 1.87, 7.16], [-10.24, 6.44, 7.15], [2.29, 8.3, 9.16], [-9.24, 5.37, 9.18], [-9.12, 2.93, 9.19], [-11.47, 1.91, 9.26], [-6.89, 6.39, 9.25], [-8.04, 8.29, 11.27], [-5.7, 5.38, 11.26], [-12.67, 2.93, 11.27], [-8.05, 1.9, 11.26], [-10.31, 6.39, 11.26], [-11.48, 8.3, 13.23], [-9.18, 5.36, 13.23], [-9.18, 2.94, 13.23], [-11.48, 1.92, 13.23], [-6.89, 6.38, 13.23], [-8.03, 8.3, 15.22], [-5.74, 5.36, 15.22], [-12.63, 2.94, 15.22], [-8.03, 1.92, 15.22], [-10.33, 6.38, 15.22], [-11.48, 8.3, 17.21], [-9.18, 5.36, 17.21], [-9.18, 2.94, 17.21], [-11.48, 1.92, 17.21], [-6.89, 6.38, 17.21], [-8.03, 8.3, 19.2], [-5.74, 5.36, 19.2], [-12.63, 2.94, 19.2], [-8.03, 1.92, 19.2], [-10.33, 6.38, 19.2], [-11.48, 8.3, 21.19], [-9.18, 5.36, 21.19], [-9.18, 2.94, 21.19], [-11.48, 1.92, 21.19], [-6.89, 6.38, 21.19], [-8.03, 8.3, 23.17], [-5.74, 5.36, 23.17], [-12.63, 2.94, 23.17], [-8.03, 1.92, 23.17], [-10.33, 6.38, 23.17], [-11.44, 8.24, 25.16], [-9.22, 5.38, 25.25], [-9.18, 2.92, 25.22], [-11.46, 1.88, 25.13], [-6.93, 6.44, 25.1], [-8.02, 8.29, 27.2], [-5.77, 5.54, 27.07], [-12.55, 2.81, 27.15], [-8.0, 1.91, 27.25], [-10.38, 6.41, 27.32], [-0.09, 0.17, 29.27], [-8.94, 5.35, 29.19], [-9.3, 2.97, 29.18], [-11.5, 1.88, 29.23], [-6.72, 6.39, 29.18], [-8.88, 4.15, 53.34], [-1.13, 6.15, 53.26], [-11.27, 4.92, 53.26], [-10.41, 6.92, 51.65], [-11.56, 2.77, 51.64], [0.1, 3.46, 50.11], [1.26, 7.61, 50.11], [-0.47, 1.38, 48.58], [0.68, 5.53, 48.58], [-1.42, 6.22, 47.09], [-10.99, 4.84, 47.09], [-2.0, 4.15, 45.55], [-3.14, 0.0, 45.55], [0.11, 3.46, 44.06], [1.26, 7.61, 44.06], [-8.88, 4.15, 42.52], [0.68, 5.53, 42.52], [-1.42, 6.22, 41.03], [-10.99, 4.84, 41.03], [-2.0, 4.15, 39.49], [-11.56, 2.77, 39.49], [0.11, 3.46, 38.0], [1.26, 7.61, 38.0], [-8.88, 4.15, 36.46], [0.68, 5.53, 36.46], [-1.42, 6.17, 35.0], [-11.03, 4.72, 34.97], [-10.48, 6.93, 33.71], [-11.54, 2.73, 33.21], [-0.01, 3.08, 31.68], [1.36, 7.81, 32.18], [0.61, 5.55, 31.17], [-3.52, 6.92, 53.34], [-11.84, 0.62, 53.26], [-5.91, 7.68, 53.26], [-7.35, 1.39, 51.65], [-6.21, 5.53, 51.64], [-8.32, 6.22, 50.11], [-9.45, 2.08, 50.11], [-8.88, 4.15, 48.58], [-10.03, 0.0, 48.58], [-12.13, 0.69, 47.09], [-5.63, 7.61, 47.09], [-10.41, 6.92, 45.55], [-11.56, 2.77, 45.55], [-8.31, 6.22, 44.06], [-9.46, 2.08, 44.06], [-3.53, 6.92, 42.52], [-10.03, 0.0, 42.52], [-12.13, 0.69, 41.03], [-5.63, 7.61, 41.03], [-10.41, 6.92, 39.49], [-6.2, 5.53, 39.49], [-8.31, 6.22, 38.0], [-9.46, 2.08, 38.0], [-3.53, 6.92, 36.46], [-10.03, 0.0, 36.46], [-12.07, 0.78, 35.0], [-5.69, 7.54, 34.96], [-7.29, 1.36, 33.58], [-6.32, 5.61, 33.18], [-8.73, 6.16, 31.88], [-9.18, 2.09, 31.83], [-10.21, -0.0, 30.54], [-0.46, 1.39, 53.34], [-6.49, 3.38, 53.26], [-2.85, 2.15, 53.26], [-2.0, 4.15, 51.65], [-3.14, 0.0, 51.64], [-5.25, 0.69, 50.11], [-4.1, 4.85, 50.11], [-3.53, 6.92, 48.58], [-4.67, 2.77, 48.58], [-6.78, 3.46, 47.09], [-2.57, 2.08, 47.09], [-7.35, 1.38, 45.55], [-6.2, 5.53, 45.55], [-5.25, 0.69, 44.06], [-4.1, 4.84, 44.06], [-0.47, 1.38, 42.52], [-4.67, 2.77, 42.52], [-6.78, 3.46, 41.03], [-2.57, 2.08, 41.03], [-7.35, 1.38, 39.49], [-3.14, 0.0, 39.49], [-5.25, 0.69, 38.0], [-4.1, 4.84, 38.0], [-0.47, 1.38, 36.46], [-4.67, 2.77, 36.46], [-6.74, 3.55, 34.92], [-2.57, 2.15, 34.97], [-1.9, 4.16, 33.32], [-0.85, 8.3, 33.58], [-5.32, 0.42, 32.11], [-3.89, 5.19, 31.69], [-4.69, 2.75, 31.14]], "largest_force_eV_per_A": 0.017}, "notes_on_the_results": {"warnings": ["GaSb's bare levels, and so the dipole, are those of its partly filled plane, and may be far from a real surface's. So may the line-up, where the crystals hardly bond.", "In r²SCAN's narrower gaps the two crystals' bands overlap, so charge that passes between them may make the offsets too small.", "Alone, the slab of GaSb has rearranged, moving an atom of Ga by 1.3 Å, much as in the joined cell. Its bare levels are that slab's, and the work is measured against it."]}, "run_times": ["structure search with the learned potential PET-MAD and D3 (216 atoms): 457 s on 16 vCPUs (AMD EPYC).", "r²SCAN+rVV10 potentials and edges of a bulk crystal in our DFT code, 2 runs (2 to 5 atoms): 4 to 6 s each on 16 vCPUs (AMD EPYC).", "HSE06 band edges of a bulk crystal in our DFT code, 2 runs (2 to 5 atoms): 8 to 18 s each on 16 vCPUs (AMD EPYC).", "r²SCAN+rVV10 relaxation of a slab in our DFT code, 5 runs (96 to 216 atoms): 209 to 2,438 s each on 16 vCPUs (Intel Xeon).", "r²SCAN+rVV10 single point of a slab in our DFT code, 2 runs (216 atoms): 352 to 566 s each on 60 vCPUs (Intel Xeon).", "r²SCAN+rVV10 single point of a slab in our DFT code, 3 runs (96 to 120 atoms): 225 to 272 s each on 16 vCPUs (Intel Xeon)."]}